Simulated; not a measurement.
{"material": "P4₂/mnm RuO₂(101) on I-42d CuBS₂(110)", "family": "metals on semiconductors and insulators", "design": {"substrate": "CuBS2", "film": "RuO2", "fit": 1}, "method": "One abrupt interface between two stoichiometric slabs in vacuum, at 0 K, with the film strained to the substrate. Indices are on the axes of each space group's standard setting. Each crystal was relaxed beforehand in r²SCAN+rVV10 in VASP. The learned potential PET-MAD ranked its faces and endings, and with D3 chose the arrangement, and but for magnetic metals and some other magnets set the film's thinning and inner displacements and each slab's far face, which DFT holds as they are. r²SCAN+rVV10 in our DFT code (PAW, 480 eV, dipole correction) relaxed up to 6 Å on each side of the interface, and the same atoms of each slab alone, for up to three pairs of endings. The values are those of the pair with the highest work of separation less the cost of its two cuts, which is the potential's less what the bare slabs gain in DFT. Band edges are those of the unstrained bulk crystals in HSE06, plus any spin–orbit shift from r²SCAN in VASP, lined up by the atoms' potentials in each slab's middle, and followed to the interface along any field there.", "check_against_measurements": {"summary": "The barriers were compared with published measurements on 249 pairs, whatever face was measured and with a pair's two barriers related by its measured gap, and were 0.45 eV off for electrons and 0.53 for holes (root mean square), with the largest misses on wide gaps. Their differences between two substrates under one metal beat predicting none, though for electrons only narrowly without the gaps of over 5 eV, but those between two metals on one substrate didn't: they were 0.44 eV off against 0.38, though 70% of those measured at 0.2 eV or more had the right sign. The works were compared with those of 62 pairs, mostly from liquid drops on ceramics or glass and then raised by 28% (the median by which the solid metals' calculated surface energies exceed their liquids' measured surface tensions), and were 0.76 J/m² too high on average, most of all on nitrides, SiC and diamond, and their differences were worse than predicting none (1.04 against 0.54 J/m²). The dipole is unchecked. Where two metals' barriers were calculated to differ by 0.65 eV or more, the measured difference was typically a third of that, so a ranking of metals is the calculation's, and may not hold in real contacts. The 25 electron barriers that were calculated at 0.6 eV or less, with 1.5 eV or more for holes, were 0.5 eV too low on average. About a fifth of the library was added after this comparison: most of its magnets, ordered alloys and semimetals, every crystal of over 24 atoms, and those with Pr, Nd or a noble gas. Eleven electron barriers with those metals, seven of them Cr's, were then 0.77 eV off, or 0.43 without Cr on BN, which was 2.2 eV too low. Three more were stopped unfinished.", "properties": {"electron barrier": {"bar": "missed, with an error in a change of substrate of 0.63 eV, against a bar of 0.40 and 1.31 for predicting no change", "least_change_taken_as_resolved": "0.65 eV"}, "hole barrier": {"bar": "missed, with an error in a change of substrate of 0.80 eV, against a bar of 0.40 and 1.71 for predicting no change", "least_change_taken_as_resolved": "0.8 eV"}}, "failed": {"a barrier's change between two metals on one substrate": "an error of 0.44 eV, against a bar of 0.40 and 0.38 for predicting no change", "work of separation": "an error in a change of 1.04 J/m², against a bar of 0.45 and 0.54 for predicting no change"}}, "known_limit": "Against measurements of liquid metals on crystals with a gap, this method's works of separation did worse than predicting no change. They are those of ideal, clean faces, and can be many times the measured ones, above all on diamond, SiC and nitrides. Our DFT code often warns that a k-mesh, which is shifted off Γ, lacks the crystal's symmetry. For 107 bulk crystals with that warning, the HSE06 gaps were within 0.1 eV of VASP's. Its effect on the slabs is untested.", "warnings": ["Nothing tests how far the two crystals would react in time, or whether this interface could be grown. Other faces, endings or oxygen contents can give very different values."], "caution": "Some of these results are doubtful; see the notes after them.", "substrate": {"formula": "CuBS2", "space_group": "I-42d", "lattice_lengths_A": [4.974, 4.974, 9.012], "face": "(110)", "cells_in_the_ending": 1, "outer_planes_before_relaxing": "CuBS, S at 0.4 Å, CuBS at 1.9 Å, S at 2.1 Å", "on_the_relaxed_bare_face": "each element's outermost atom lies at a depth of 0.0 Å for S, 0.8 Å for Cu and 1.0 Å for B", "hse06_gap_eV": 2.74, "r2scan_rvv10_gap_without_spin_orbit_coupling_eV": 1.91, "spin_orbit_coupling_included": true, "bare_ionisation_energy_eV": 6.03, "bare_electron_affinity_eV": 3.29}, "film": {"formula": "RuO2", "space_group": "P4_2/mnm", "lattice_lengths_A": [4.469, 4.469, 3.11], "face": "(101)", "cells_in_the_ending": 1, "outer_planes_before_relaxing": "O₂, Ru₂ at 0.8 Å, O₂ at 1.6 Å, O₂ at 2.6 Å", "on_the_relaxed_bare_face": "each element's outermost atom lies at a depth of 0.0 Å for O and 0.7 Å for Ru", "note": "The lattice lengths are the unstrained crystal's, and the bare levels the strained film's.", "bare_work_function_eV": 5.33}, "fit": "4 cells of RuO₂(101) on 3 of CuBS₂(110), with [010] along [001], in 95.1 Å² and 252 atoms; the film is strained by +0.8% and −3.1% in the plane and +0.9% along its normal", "values": {"electron_barrier_eV": 1.94, "hole_barrier_eV": 0.8, "work_of_separation_J_per_m2": 1.56, "shortest_distance_across_A": 1.34, "interface_dipole_eV": 0.1}, "standard_errors": {}, "definitions": {"electron_barrier_eV": "The substrate's conduction edge less the Fermi level.", "hole_barrier_eV": "The Fermi level less the substrate's valence edge.", "work_of_separation_J_per_m2": "The energy to part the interface into two relaxed slabs, with the film still strained.", "shortest_distance_across_A": "The shortest distance between an atom of the substrate and one of the film.", "interface_dipole_eV": "How far joining raises the film's levels against the substrate's, from where a common vacuum level puts them."}, "search": ["the learned potential PET-MAD, with D3's dispersion, relaxed 32 placings, and has a work of separation of 1.64 J/m² for this one", "CuBS₂ ends, before relaxing and in one cell of its face, in CuBS, S at 0.4 Å, CuBS at 1.9 Å, S at 2.1 Å", "RuO₂ ends, before relaxing and in one cell of its face, in O₂, Ru₂ at 0.8 Å, O₂ at 1.6 Å, O₂ at 2.6 Å"], "other_endings": [], "bonding": "shortest distance across 1.34 Å (O–B, the film's atom first); contacts within 1.17 times their covalent radii and 0.7 Å of both atoms' shortest: O–B 3.2 per nm² at 1.34–1.41 Å, O–Cu 2.1 per nm² at 1.96–1.97 Å, Ru–S 7.4 per nm² at 2.36–2.85 Å, Ru–Cu 1.1 per nm² at 2.60 Å", "structure": {"cell_A": [[-7.104, 5.545, 0.0], [-2.941, -11.091, 0.0], [0.0, 0.0, 44.8]], "symbols": "S Cu B S S Cu B S S Cu B S S Cu B S S Cu B S S Cu B S S Cu B S S Cu B S S Cu B S S Cu B S S Cu B S S Cu B S S Cu B S S Cu B S S Cu B S S Cu B S S Cu B S S Cu B S S Cu B S S Cu B S S Cu B S S Cu B S S Cu B S S Cu B S S Cu B S S Cu B S S Cu B S S Cu B S S Cu B S S Cu B S S Cu B S S Cu B S S Cu B S O O Ru Ru O O O O Ru Ru O O O O Ru Ru O O O O Ru Ru O O O O Ru Ru O O O O Ru Ru O O O O Ru Ru O O O O Ru Ru O O O O Ru Ru O O O O Ru Ru O O O O Ru Ru O O O O Ru Ru O O O O Ru Ru O O O O Ru Ru O O O O Ru Ru O O O O Ru Ru O O O O Ru Ru O O O O Ru Ru O O O O Ru Ru O O O O Ru Ru O O", "substrate_atoms": 132, "positions_from_the_learned_potential_A": [[-2.56, -4.95, 6.76], [-1.92, -2.99, 7.54], [-3.91, -5.63, 7.69], [-7.01, 3.59, 7.38], [-6.54, 0.78, 8.78], [-1.68, -5.52, 8.78], [-5.0, -2.82, 8.98], [-3.17, -2.22, 9.2], [-7.41, 3.3, 10.55], [-4.33, -5.57, 10.75], [-2.16, -2.77, 10.75], [-2.24, -4.71, 10.91], [-2.94, -1.93, 12.31], [-5.02, -2.77, 12.5], [-1.47, -5.55, 12.5], [-6.72, 0.55, 12.69], [-2.47, -5.0, 14.07], [-2.16, -2.77, 14.26], [-4.33, -5.55, 14.26], [-7.18, 3.61, 14.44], [-6.49, 0.84, 15.83], [-1.47, -5.55, 16.02], [-5.02, -2.77, 16.02], [-3.17, -2.23, 16.2], [-7.41, 3.32, 17.59], [-4.33, -5.55, 17.78], [-2.16, -2.77, 17.78], [-2.24, -4.71, 17.96], [-2.94, -1.93, 19.35], [-5.02, -2.77, 19.53], [-1.47, -5.55, 19.53], [-6.72, 0.55, 19.72], [-2.49, -5.0, 21.08], [-2.14, -2.79, 21.24], [-4.34, -5.55, 21.29], [-7.19, 3.63, 21.5], [-6.56, 0.84, 22.8], [-2.75, 0.01, 22.89], [-4.98, -2.71, 23.02], [-3.16, -2.2, 23.13], [-7.44, 3.24, 24.71], [-4.3, -5.49, 24.61], [-2.36, -2.78, 24.8], [-2.18, -4.65, 24.9], [-3.95, 0.6, 6.76], [-3.3, 2.56, 7.54], [-5.3, -0.09, 7.69], [-4.24, -7.5, 7.38], [-3.76, -10.31, 8.78], [-3.06, 0.03, 8.78], [-6.38, 2.72, 8.98], [-4.55, 3.33, 9.2], [-4.63, -7.79, 10.55], [-5.71, -0.03, 10.75], [-6.49, -8.31, 10.75], [-3.63, 0.84, 10.91], [-7.27, -7.48, 12.31], [-6.41, 2.77, 12.5], [-2.86, -0.0, 12.5], [-1.0, 0.55, 12.69], [-3.86, 0.55, 14.07], [-6.49, -8.32, 14.26], [-5.72, -0.0, 14.26], [-4.41, -7.48, 14.44], [-3.71, -10.25, 15.83], [-2.86, 0.0, 16.02], [-6.41, 2.77, 16.02], [-4.55, 3.32, 16.2], [-4.64, -7.77, 17.59], [-5.72, -0.0, 17.78], [-6.49, -8.32, 17.78], [-3.63, 0.84, 17.96], [-7.27, -7.48, 19.35], [-6.41, 2.77, 19.53], [-2.86, -0.0, 19.53], [-1.0, 0.55, 19.72], [-3.87, 0.57, 21.07], [-6.49, -8.31, 21.39], [-5.72, 0.0, 21.27], [-4.4, -7.47, 21.58], [-3.63, -10.22, 22.93], [-7.18, -5.6, 23.16], [-6.48, 2.75, 23.09], [-4.64, 3.18, 23.4], [-4.32, -7.65, 24.86], [-5.68, 0.03, 24.64], [-4.42, 2.05, 24.96], [-3.52, 0.5, 24.89], [-8.27, -4.95, 6.76], [-7.63, -2.99, 7.54], [-9.63, -5.63, 7.69], [-5.63, -1.95, 7.38], [-5.15, -4.76, 8.78], [-7.39, -5.52, 8.78], [-3.61, -8.37, 8.98], [-8.88, -2.22, 9.2], [-6.02, -2.25, 10.55], [-7.1, 5.52, 10.75], [-7.88, -2.77, 10.75], [-7.96, -4.71, 10.91], [-8.65, -1.93, 12.31], [-3.63, -8.32, 12.5], [-7.19, -5.55, 12.5], [-5.33, -5.0, 12.69], [-8.19, -5.0, 14.07], [-7.88, -2.77, 14.26], [0.0, 0.0, 14.26], [-5.8, -1.93, 14.44], [-5.1, -4.71, 15.83], [-7.19, -5.55, 16.02], [-3.63, -8.32, 16.02], [-8.88, -2.23, 16.2], [-6.02, -2.23, 17.59], [0.0, 0.0, 17.78], [-7.88, -2.77, 17.78], [-7.96, -4.71, 17.96], [-8.65, -1.93, 19.35], [-3.63, -8.32, 19.53], [-7.19, -5.55, 19.53], [-5.33, -5.0, 19.72], [-8.16, -5.04, 21.14], [-7.87, -2.81, 21.26], [-10.04, -5.53, 21.31], [-5.81, -1.91, 21.46], [-5.13, -4.65, 22.8], [-1.49, -5.56, 23.01], [-3.52, -8.23, 23.22], [-8.79, -2.21, 23.22], [-5.92, -2.21, 24.62], [-9.55, -5.74, 24.55], [-7.81, -2.66, 24.84], [-7.74, -4.56, 25.06], [-4.73, -8.55, 38.04], [-3.47, -6.18, 38.04], [-5.02, -6.88, 37.3], [-1.78, -6.06, 37.3], [-9.12, -2.39, 36.55], [-3.23, -10.34, 36.55], [-2.47, -5.75, 35.53], [-4.55, -7.47, 35.53], [-2.96, -4.05, 34.77], [-2.78, -7.53, 34.77], [-3.1, -9.3, 33.97], [-8.14, -2.02, 33.97], [-3.58, -7.13, 32.99], [-2.37, -4.71, 32.99], [-4.02, -5.44, 32.19], [-3.87, -8.9, 32.19], [-8.01, -0.97, 31.38], [-9.22, -3.38, 31.42], [-4.64, -8.52, 30.43], [-3.43, -6.1, 30.43], [-5.07, -6.81, 29.66], [-1.69, -6.13, 29.58], [-9.07, -2.36, 28.8], [-3.19, -10.38, 28.96], [-2.5, -5.77, 27.82], [-4.46, -7.49, 27.94], [-6.04, -8.09, 27.1], [-2.8, -7.58, 27.01], [-3.0, -9.31, 26.51], [-8.14, -1.96, 26.01], [-1.48, -4.39, 38.04], [-7.33, 3.52, 38.04], [-1.77, -2.72, 37.3], [-5.64, 3.64, 37.3], [-5.87, 1.77, 36.55], [-7.09, -0.63, 36.55], [-6.33, 3.96, 35.53], [-1.3, -3.31, 35.53], [-9.76, -5.43, 34.77], [-6.64, 2.17, 34.77], [-6.96, 0.41, 33.97], [-4.89, 2.14, 33.97], [-7.44, 2.57, 32.99], [-9.17, -6.1, 32.99], [-0.77, -1.28, 32.19], [-7.72, 0.8, 32.19], [-4.77, 3.18, 31.4], [-5.97, 0.78, 31.38], [-1.39, -4.36, 30.4], [-7.3, 3.61, 30.41], [-1.85, -2.66, 29.61], [-5.54, 3.56, 29.61], [-5.87, 1.8, 28.77], [-7.04, -0.6, 28.78], [-6.31, 3.97, 27.86], [-1.29, -3.35, 27.82], [-2.94, -4.08, 27.05], [-6.67, 2.23, 27.01], [-6.75, 0.48, 26.26], [-4.86, 2.44, 26.15], [-8.28, -5.78, 38.04], [-7.02, -3.41, 38.04], [-8.57, -4.11, 37.3], [-5.33, -3.29, 37.3], [-5.57, -5.16, 36.55], [-6.78, -7.56, 36.55], [-6.02, -2.98, 35.53], [-8.1, -4.7, 35.53], [-6.51, -1.27, 34.77], [-6.33, -4.76, 34.77], [-6.65, -6.52, 33.97], [-4.59, -4.79, 33.97], [-7.14, -4.36, 32.99], [-5.92, -1.94, 32.99], [-7.57, -2.67, 32.19], [-7.42, -6.13, 32.19], [-4.47, -3.74, 31.39], [-5.66, -6.16, 31.42], [-8.19, -5.76, 30.43], [-7.0, -3.32, 30.43], [-8.64, -4.05, 29.67], [-5.25, -3.33, 29.6], [-5.53, -5.12, 28.85], [-6.7, -7.59, 28.87], [-6.08, -2.94, 27.85], [-8.06, -4.75, 27.96], [-9.76, -5.4, 27.19], [-6.36, -4.8, 27.08], [-6.51, -6.5, 26.38], [-4.64, -4.62, 26.34], [-5.03, -1.62, 38.04], [-3.78, 0.75, 38.04], [-5.32, 0.05, 37.3], [-2.08, 0.87, 37.3], [-2.32, -1.01, 36.55], [-3.53, -3.4, 36.55], [-2.78, 1.18, 35.53], [-4.85, -0.54, 35.53], [-6.2, -8.21, 34.77], [-3.09, -0.6, 34.77], [-3.41, -2.36, 33.97], [-1.34, -0.63, 33.97], [-3.89, -0.2, 32.99], [-5.62, -8.87, 32.99], [-4.33, 1.49, 32.19], [-4.17, -1.97, 32.19], [-1.25, 0.41, 31.42], [-2.41, -2.01, 31.39], [-4.95, -1.57, 30.41], [-3.78, 0.85, 30.41], [-5.4, 0.12, 29.59], [-2.04, 0.79, 29.64], [-2.35, -0.97, 28.84], [-3.5, -3.37, 28.81], [-2.77, 1.22, 27.85], [-4.79, -0.56, 27.81], [-6.44, -1.23, 27.03], [-3.01, -0.49, 26.99], [-3.02, -2.34, 25.94], [-1.25, -0.54, 26.44]], "relaxed_positions_A": [[-2.56, -4.95, 6.76], [-1.92, -2.99, 7.54], [-3.91, -5.63, 7.69], [-7.01, 3.59, 7.38], [-6.54, 0.78, 8.78], [-1.68, -5.52, 8.78], [-5.0, -2.82, 8.98], [-3.17, -2.22, 9.2], [-7.41, 3.3, 10.55], [-4.33, -5.57, 10.75], [-2.16, -2.77, 10.75], [-2.24, -4.71, 10.91], [-2.94, -1.93, 12.31], [-5.02, -2.77, 12.5], [-1.47, -5.55, 12.5], [-6.72, 0.55, 12.69], [-2.47, -5.0, 14.07], [-2.16, -2.77, 14.26], [-4.33, -5.55, 14.26], [-7.18, 3.61, 14.44], [-6.49, 0.84, 15.83], [-1.47, -5.55, 16.02], [-5.02, -2.77, 16.02], [-3.17, -2.23, 16.2], [-7.41, 3.32, 17.59], [-4.33, -5.55, 17.78], [-2.16, -2.77, 17.78], [-2.24, -4.71, 17.96], [-2.94, -1.93, 19.35], [-5.02, -2.77, 19.53], [-1.47, -5.55, 19.53], [-6.72, 0.55, 19.72], [-2.49, -4.99, 21.08], [-2.13, -2.79, 21.24], [-4.34, -5.56, 21.29], [-7.17, 3.62, 21.51], [-6.54, 0.83, 22.81], [-2.76, 0.01, 22.92], [-4.97, -2.72, 23.0], [-3.14, -2.2, 23.13], [-7.42, 3.26, 24.72], [-4.24, -5.49, 24.65], [-2.38, -2.78, 24.8], [-2.16, -4.66, 24.9], [-3.95, 0.6, 6.76], [-3.3, 2.56, 7.54], [-5.3, -0.09, 7.69], [-4.24, -7.5, 7.38], [-3.76, -10.31, 8.78], [-3.06, 0.03, 8.78], [-6.38, 2.72, 8.98], [-4.55, 3.33, 9.2], [-4.63, -7.79, 10.55], [-5.71, -0.03, 10.75], [-6.49, -8.31, 10.75], [-3.63, 0.84, 10.91], [-7.27, -7.48, 12.31], [-6.41, 2.77, 12.5], [-2.86, 0.0, 12.5], [-1.0, 0.55, 12.69], [-3.86, 0.55, 14.07], [-6.49, -8.32, 14.26], [-5.72, 0.0, 14.26], [-4.41, -7.48, 14.44], [-3.71, -10.25, 15.83], [-2.86, 0.0, 16.02], [-6.41, 2.77, 16.02], [-4.55, 3.32, 16.2], [-4.64, -7.77, 17.59], [-5.72, 0.0, 17.78], [-6.49, -8.32, 17.78], [-3.63, 0.84, 17.96], [-7.27, -7.48, 19.35], [-6.41, 2.77, 19.53], [-2.86, 0.0, 19.53], [-1.0, 0.55, 19.72], [-3.87, 0.58, 21.08], [-6.5, -8.29, 21.39], [-5.71, -0.0, 21.27], [-4.4, -7.48, 21.56], [-3.64, -10.23, 22.92], [-7.18, -5.61, 23.16], [-6.46, 2.76, 23.1], [-4.61, 3.19, 23.41], [-4.35, -7.67, 24.84], [-5.78, -0.03, 24.69], [-4.36, 2.12, 25.01], [-3.6, 0.48, 24.9], [-8.27, -4.95, 6.76], [-7.63, -2.99, 7.54], [-9.63, -5.63, 7.69], [-5.63, -1.95, 7.38], [-5.15, -4.76, 8.78], [-7.39, -5.52, 8.78], [-3.61, -8.37, 8.98], [-8.88, -2.22, 9.2], [-6.02, -2.25, 10.55], [-7.1, 5.52, 10.75], [-7.88, -2.77, 10.75], [-7.96, -4.71, 10.91], [-8.65, -1.93, 12.31], [-3.63, -8.32, 12.5], [-7.19, -5.55, 12.5], [-5.33, -5.0, 12.69], [-8.19, -5.0, 14.07], [-7.88, -2.77, 14.26], [0.0, 0.0, 14.26], [-5.8, -1.93, 14.44], [-5.1, -4.71, 15.83], [-7.19, -5.55, 16.02], [-3.63, -8.32, 16.02], [-8.88, -2.23, 16.2], [-6.02, -2.23, 17.59], [0.0, 0.0, 17.78], [-7.88, -2.77, 17.78], [-7.96, -4.71, 17.96], [-8.65, -1.93, 19.35], [-3.63, -8.32, 19.53], [-7.19, -5.55, 19.53], [-5.33, -5.0, 19.72], [-8.16, -5.04, 21.14], [-7.86, -2.81, 21.27], [-10.04, -5.53, 21.31], [-5.8, -1.92, 21.45], [-5.12, -4.67, 22.81], [-1.49, -5.55, 22.98], [-3.52, -8.23, 23.2], [-8.79, -2.2, 23.21], [-5.91, -2.25, 24.63], [-9.59, -5.7, 24.58], [-7.83, -2.67, 24.85], [-7.76, -4.56, 25.06], [-4.73, -8.54, 38.04], [-3.47, -6.18, 38.05], [-5.02, -6.87, 37.3], [-1.78, -6.06, 37.3], [-9.12, -2.38, 36.55], [-3.23, -10.33, 36.55], [-2.47, -5.74, 35.53], [-4.55, -7.46, 35.53], [-2.96, -4.04, 34.77], [-2.78, -7.53, 34.77], [-3.1, -9.29, 33.97], [-8.14, -2.01, 33.97], [-3.58, -7.13, 32.99], [-2.37, -4.71, 32.99], [-4.02, -5.43, 32.2], [-3.87, -8.9, 32.2], [-8.01, -0.97, 31.39], [-9.23, -3.38, 31.42], [-4.63, -8.51, 30.43], [-3.42, -6.08, 30.42], [-5.07, -6.8, 29.65], [-1.68, -6.13, 29.59], [-9.06, -2.36, 28.81], [-3.2, -10.38, 28.95], [-2.49, -5.76, 27.82], [-4.47, -7.47, 27.92], [-6.04, -8.1, 27.09], [-2.79, -7.57, 27.02], [-2.98, -9.3, 26.55], [-8.13, -1.95, 26.03], [-1.48, -4.38, 38.04], [-7.33, 3.53, 38.05], [-1.77, -2.71, 37.3], [-5.64, 3.65, 37.3], [-5.87, 1.77, 36.55], [-7.09, -0.62, 36.55], [-6.33, 3.96, 35.53], [-1.3, -3.31, 35.53], [-9.76, -5.43, 34.77], [-6.64, 2.18, 34.77], [-6.96, 0.42, 33.97], [-4.89, 2.15, 33.97], [-7.44, 2.58, 32.99], [-9.17, -6.09, 32.99], [-0.77, -1.27, 32.2], [-7.72, 0.81, 32.2], [-4.78, 3.18, 31.41], [-5.98, 0.78, 31.39], [-1.38, -4.35, 30.4], [-7.3, 3.62, 30.41], [-1.86, -2.66, 29.61], [-5.55, 3.56, 29.62], [-5.88, 1.8, 28.78], [-7.04, -0.61, 28.77], [-6.31, 3.97, 27.88], [-1.31, -3.34, 27.83], [-2.96, -4.08, 27.07], [-6.69, 2.26, 27.01], [-6.77, 0.5, 26.31], [-4.88, 2.45, 26.19], [-8.28, -5.77, 38.04], [-7.02, -3.4, 38.05], [-8.57, -4.1, 37.3], [-5.33, -3.28, 37.3], [-5.57, -5.16, 36.55], [-6.78, -7.56, 36.55], [-6.02, -2.97, 35.53], [-8.1, -4.69, 35.53], [-6.51, -1.27, 34.77], [-6.33, -4.75, 34.77], [-6.65, -6.52, 33.97], [-4.59, -4.78, 33.97], [-7.14, -4.35, 32.99], [-5.92, -1.93, 32.99], [-7.57, -2.66, 32.2], [-7.42, -6.12, 32.2], [-4.48, -3.74, 31.4], [-5.67, -6.15, 31.42], [-8.18, -5.75, 30.43], [-7.0, -3.31, 30.43], [-8.65, -4.04, 29.67], [-5.27, -3.33, 29.61], [-5.56, -5.12, 28.85], [-6.72, -7.58, 28.86], [-6.06, -2.92, 27.85], [-8.06, -4.72, 27.96], [-9.74, -5.42, 27.16], [-6.39, -4.78, 27.06], [-6.53, -6.5, 26.39], [-4.65, -4.64, 26.37], [-5.03, -1.61, 38.04], [-3.78, 0.76, 38.05], [-5.32, 0.06, 37.3], [-2.08, 0.88, 37.3], [-2.32, -1.0, 36.55], [-3.53, -3.4, 36.55], [-2.78, 1.19, 35.53], [-4.85, -0.53, 35.53], [-6.2, -8.2, 34.77], [-3.09, -0.59, 34.77], [-3.41, -2.36, 33.97], [-1.34, -0.62, 33.97], [-3.89, -0.2, 32.99], [-5.62, -8.87, 32.99], [-4.32, 1.5, 32.2], [-4.17, -1.96, 32.2], [-1.25, 0.41, 31.43], [-2.43, -2.0, 31.4], [-4.95, -1.56, 30.41], [-3.77, 0.85, 30.41], [-5.4, 0.12, 29.58], [-2.03, 0.8, 29.64], [-2.33, -0.97, 28.84], [-3.52, -3.36, 28.82], [-2.75, 1.22, 27.85], [-4.78, -0.55, 27.8], [-6.42, -1.24, 27.0], [-3.02, -0.47, 26.98], [-3.02, -2.34, 25.96], [-1.28, -0.5, 26.41]], "largest_force_eV_per_A": 0.064}, "notes_on_the_results": {"warnings": ["The crystals have begun to react or mix, and the values include that. These atoms have lost at least half of their shortest bonds to their own crystal, and are bonded to the other: 1 S of CuBS₂ (from B to Ru)."]}, "run_times": ["structure search with the learned potential PET-MAD and D3 (252 atoms): 469 s on 16 vCPUs (AMD EPYC).", "r²SCAN+rVV10 potentials and edges of a bulk crystal in our DFT code (8 atoms): 5 s on 16 vCPUs (AMD EPYC).", "HSE06 band edges of a bulk crystal in our DFT code (8 atoms): 9 s on 16 vCPUs (AMD EPYC).", "r²SCAN+rVV10 relaxation of a slab in our DFT code, 3 runs (120 to 252 atoms): 108 to 683 s each on 16 vCPUs (AMD EPYC, Intel Xeon).", "r²SCAN+rVV10 single point of a slab in our DFT code (252 atoms): 518 s on 60 vCPUs (Intel Xeon).", "r²SCAN+rVV10 single point of a slab in our DFT code, 2 runs (120 to 132 atoms): 104 to 227 s each on 16 vCPUs (AMD EPYC, Intel Xeon)."]}